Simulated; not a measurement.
{"formula": "LaAu2GaSi", "space_group": "P4/nmm", "property": "Bader charges", "method": {"name": "r²SCAN, with Bader's analysis of the density", "program": "our DFT code", "known_error": "In our tests on over 100 crystals, our DFT code's and VASP's mean charges of an element differed by 0.01 e in the median, and by about 0.3 e at most, in perchlorates, where our DFT code's match a calculation with all the electrons."}, "notes": ["Sites are numbered by element in the order of the structure's list, and are given only where an element's atoms differ by 0.05 e or more.", "A Bader charge is not an oxidation state: in a salt it's usually smaller, and in an alloy it also counts how the atoms share the space.", "Our own script averages the atoms' charges, and gives any maximum of the density on a bond between two like atoms of a non-metal or metalloid to those atoms.", "Electrons between the atoms, as in an electride, count as an atom's unless the density has a maximum there.", "The values leave out spin–orbit coupling."], "structure": {"origin_choice": 2, "cell": {"a": 4.384, "c": 10.486}, "sites": [["La", "2c", 0.25, 0.25, 0.2444], ["Au", "2a", 0.75, 0.25, 0], ["Au", "2c", 0.25, 0.25, 0.6358], ["Ga", "2b", 0.75, 0.25, 0.5], ["Si", "2c", 0.25, 0.25, 0.8686]], "relaxed_in": "r²SCAN", "starting_structure": "a guess, made by putting other elements into a known structure and scaling its cell"}, "values": {"mean_charges_e": {"La": 1.64, "Au": -1.15, "Ga": 0.33, "Si": 0.33}, "charges_of_unlike_sites_e": {"Au1": -0.9, "Au2": -1.39}, "mean_basin_volumes_Å3": {"La": 21.6, "Au": 24.0, "Ga": 15.9, "Si": 15.3}}, "ground_state": {"method": "r²SCAN", "program": "our DFT code", "energy_above_hull_meV_per_atom": 0, "magnetic_order": "none"}, "run_times": {"this_property": ["Our DFT code, r²SCAN single point with Bader charges (10 atoms, 432 k-points): 29 s on 4 vCPUs (AMD EPYC)."]}}